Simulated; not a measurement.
{"reaction": "MoCp2 + Si(NH2)4 → MoH(NHSi(NH2)3)Cp2", "site": "Si(NH2)4 stands for an amino group. The surface is silicon nitride.", "fragment": "MoCp2 is a fragment of the precursor MoH2Cp2, and the cost of making it is left out.", "what": "Oxidative addition. It breaks H–N, and makes Mo–H and Mo–N.", "abbreviations": {"Cp": "cyclopentadienyl, C5H5"}, "about": "In area-selective deposition, unwanted growth often starts at a few sites or flaws of the surface that should stay bare. This is one first reaction at such a site, of a precursor, a fragment of one, an inhibitor, a co-reactant or a by-product. The second reactant is a small molecule that stands for one site of a surface, and its other groups only cap the bonds that would go on into the solid. It's free in the gas, so it lacks the solid's stiffness, crowding and neighbouring sites, and a cap that bends round and binds can set a value or a trend. Each molecule is taken as a monomer, though some dimerise, as many of Al's do. The entropies and rates are those of two free molecules, so they don't give a chance of sticking to a surface. The reaction was listed by rule, so the same pair may react faster in another way, and its molecules may never have been made. A complex may be held by a cap, and needn't be the lowest. Formulas show which atoms were joined at the start, and no multiple bonds.", "method": {"program": "PySCF 2.15.1, in Gaussian basis sets with density fitting. Elements beyond Kr have scalar-relativistic core potentials, and lighter ones no relativity.", "search": "The learned potential OrbMol-v2 searched each molecule's shapes, conformers and spins. It sought the path from random guesses with the bonds half made, and by drawing the free molecules together, and followed each saddle down on both sides. Isomers of one complex are taken to interconvert freely.", "structures": "The lowest few forms of each molecule and the lowest path's saddles were relaxed in ωB97X-D3(BJ), in def2-TZVP with def2-SVP on C and H. So were that path's intermediates, and the reactants' complex and the deepest one where the potential binds them by over 34 kJ/mol, in one whole spin. That functional also gave the harmonic vibrations (by finite differences), the dipoles, the Mayer bond orders and the Hirshfeld charges, whose free atoms are spherical, spin-restricted Hartree–Fock ones.", "energies": "Single points on those structures in def2-TZVPD, with no counterpoise correction. ωB97M-V is the main method, and each molecule has the spin that is lowest in it. Open shells are unrestricted, and so is a singlet saddle, pair's complex or molecule with a partly filled d shell, where ωB97X-D3(BJ) finds that lower. Those states were tested for stability only in that functional, from which the others start. The d⁰ molecules of Cr, Ru and Os were tested too, unless a doubt says otherwise, but are taken as open shells only where all four functionals prefer that by 8 kJ/mol or more, since exact exchange favours it. Other singlet molecules are restricted and untested. r²SCAN has no exact exchange, and usually puts barriers too low. Spin–orbit coupling is left out, but for the levels of free O, OH and halogen atoms, which are from separate first-order PBE0 runs in our DFT code.", "thermal_terms": "Ideal gases at 1 bar, of rigid rotors with unscaled harmonic vibrations, each in one conformer. The entropy of modes under about 100 cm⁻¹ is damped by Grimme's formula. All the methods share these terms.", "rates": "Transition-state theory from the free reactants over each saddle, with Eckart's tunnelling. That is in series with their meeting, as hard spheres 5 Å across, and with the products' parting, by detailed balance with such a meeting (or for a single product, with its falling apart at kT/h). They're forward rates, in the limit of high pressure, with any complex in a steady state. An error of 10 kJ/mol changes one eightfold at 300 °C. The shared entropies' error can be tenfold too, and isn't in the spread."}, "known_errors": ["Against measurements on small molecules, ωB97M-V missed three of our five marks. Its reaction enthalpies are off by 7 kJ/mol on average (8%) in 27 cases with no transition metal, which passed, and by 20 (24%) in 14 with one, which missed. Its 16 rates of abstraction are off threefold on average, which passed. Its 12 other rates are off twentyfold, and their changes between like cases by 106%, which missed. The worst are its only two of transition metals: Ti(NMe2)4 with NH3 is ten million times too slow, for no known reason, and Fe(CO)4 with H2, which changes spin, 20,000 times too fast. Its 20 activation energies are off by 7 kJ/mol (42%), which missed. In that order CCSD(T), which lacks that Ti case, is off by 6%, 16%, elevenfold, eightfold and 21%. Four more cases have no calculated rate. Nearly all the rates are of silanes and germanes, and none is of Mo, W, Ru, Rh or Ir, nor of an exchange between centres, a silylation, an addition to an oxo or a transfer of O.", "In 47 random cases with a rate, most of them small, a separate search from other random starts gave one over ten times higher in 1 (2%), by 300,000 times, and over ten times lower in 2.", "DFT refines only the potential's lowest saddle for a stage, unless that fails. ", "No site's model was checked against a measurement on a surface. So a small difference between two sites may be chance."], "molecules": {"MoCp2": {"spin": "triplet", "other_spins_over_it_kJ_mol": {"singlet, as one determinant that mixes spins (⟨S²⟩ is 0.99 in ωB97M-V), so the pure spin's gap can be twice this": {"ωB97M-V": 22.6, "PW6B95-D3(BJ)": 20.4, "PBE0-D3(BJ)": 22.7, "r²SCAN-D4": 25.3}}, "charges_e": ["Mo +0.36"], "dipole_D": 0.05, "symmetry_number": 10}, "Si(NH2)4": {"spin": "singlet", "reacting_bonds": ["H–N 1.01 Å, order 0.95"], "dipole_D": 0.01, "symmetry_number": 4}, "MoH(NHSi(NH2)3)Cp2": {"spin": "singlet", "reacting_bonds": ["Mo–H 1.66 Å, order 0.82", "Mo–N 2.09 Å, order 0.80"], "charges_e": ["Mo +0.49"], "dipole_D": 2.13, "symmetry_number": 1}}, "the_parted_bond_in_the_product": "H–N 2.39 Å, order 0.00", "reaction_enthalpy_at_298_K_kJ_mol": {"ωB97M-V": -48.4, "PW6B95-D3(BJ)": -61.6, "PBE0-D3(BJ)": -54.1, "r²SCAN-D4": -68.8, "range": "20.4 kJ/mol, 35% of their mean size", "signs": "agree"}, "of_which_zero_point_kJ_mol": 6.2, "reaction_entropy_at_298_K_J_mol_K": -186.6, "ωB97M-V_reaction_free_energy_at_1_bar_kJ_mol": {"100 °C": 21.5, "200 °C": 40.4, "300 °C": 59.3, "400 °C": 77.9}, "paths": [{"whole_spin": "singlet", "tries": 224, "path": "The lowest found. A lower one may exist.", "stages": [{"saddle_between": "the reactants' complex and the product, by descents on the potential, whose saddle is like this one", "imaginary_mode_cm-1": "1315i", "enthalpy_over_the_free_reactants_at_298_K_kJ_mol": {"ωB97M-V": 64.5, "PW6B95-D3(BJ)": 47.5, "PBE0-D3(BJ)": 50.0, "r²SCAN-D4": 41.6, "range": "22.9 kJ/mol, 45% of their mean size", "signs": "agree"}, "of_which_zero_point_kJ_mol": -0.7, "entropy_at_298_K_J_mol_K": -187.7, "parting": ["H–N 1.37 Å, order 0.32"], "forming": ["Mo–H 1.73 Å, order 0.54", "Mo–N 2.25 Å, order 0.45"], "charge_on_the_first_reactants_atoms_e": 0.17, "structure_Å": "Mo 0.00 0.00 0.00; C 0.39 1.23 -1.84; H -0.13 1.07 -2.78; C 0.02 2.14 -0.82; H -0.85 2.80 -0.83; C 1.03 2.09 0.20; H 1.01 2.63 1.14; C 2.01 1.14 -0.15; H 2.92 0.92 0.40; C 1.62 0.60 -1.43; H 2.19 -0.12 -2.01; C -0.85 -1.63 -1.25; H -1.21 -1.49 -2.27; C -1.65 -1.56 -0.06; H -2.72 -1.37 -0.02; C -0.80 -1.90 1.04; H -1.09 -1.89 2.09; C 0.51 -2.17 0.57; H 1.35 -2.51 1.17; C 0.47 -2.01 -0.86; H 1.31 -2.18 -1.53; N 1.22 -0.01 3.35; H 1.55 -0.42 2.49; H 1.71 -0.35 4.16; Si -0.43 0.47 3.41; N -0.97 0.87 1.83; H -1.51 0.58 0.60; H -1.12 1.86 1.76; N -1.50 -0.75 4.03; H -2.48 -0.66 3.81; H -1.38 -1.08 4.97; N -0.45 1.80 4.50; H -1.30 2.10 4.96; H 0.25 2.52 4.47"}]}, {"whole_spin": "triplet", "tries": 224, "path": "The lowest found. A lower one may exist.", "stages": [{"saddle_between": "the reactants' complex and the product, by descents on the potential, whose saddle is like this one", "imaginary_mode_cm-1": "1327i", "enthalpy_over_the_free_reactants_at_298_K_kJ_mol": {"ωB97M-V": 153.2, "PW6B95-D3(BJ)": 144.7, "PBE0-D3(BJ)": 143.1, "r²SCAN-D4": 124.9, "range": "28.3 kJ/mol, 20% of their mean size", "signs": "agree"}, "of_which_zero_point_kJ_mol": -7.1, "entropy_at_298_K_J_mol_K": -146.9, "parting": ["H–N 1.42 Å, order 0.30"], "forming": ["Mo–H 1.72 Å, order 0.62", "Mo–N 2.13 Å, order 0.44"], "charge_on_the_first_reactants_atoms_e": 0.1, "spin_on_them": 1.82, "structure_Å": "Mo 0.00 0.00 0.00; C -1.45 1.30 -1.41; H -2.36 0.89 -1.84; C -1.32 1.89 -0.12; H -2.14 2.11 0.57; C 0.04 2.29 0.04; H 0.43 2.79 0.92; C 0.76 1.89 -1.12; H 1.82 2.06 -1.31; C -0.18 1.30 -2.03; H 0.06 0.89 -3.01; C -1.35 -1.90 -1.35; H -2.31 -1.74 -1.84; C -1.17 -2.09 0.06; H -1.96 -2.27 0.79; C 0.23 -2.28 0.27; H 0.70 -2.58 1.21; C 0.91 -2.03 -0.95; H 1.98 -2.12 -1.12; C -0.10 -1.87 -1.97; H 0.09 -1.67 -3.02; N 2.18 0.30 4.30; H 1.66 -0.42 4.77; H 2.79 0.78 4.94; Si 1.47 1.20 3.01; N 0.80 -0.01 1.98; H -0.57 0.05 1.63; H 1.02 -0.94 2.30; N 0.20 2.33 3.32; H -0.74 2.00 3.43; H 0.38 3.12 3.92; N 2.76 2.19 2.47; H 2.58 2.97 1.85; H 3.65 1.77 2.27"}], "lowest_complexes_found": [{"what": "the reactants' complex", "enthalpy_over_the_free_reactants_at_298_K_kJ_mol": {"ωB97M-V": -22.3, "PW6B95-D3(BJ)": -22.6, "PBE0-D3(BJ)": -24.6, "r²SCAN-D4": -23.1, "range": "2.3 kJ/mol, 10% of their mean size", "signs": "agree"}, "entropy_at_298_K_J_mol_K": -140.2, "parting": ["H–N 1.01 Å, order 0.91"], "forming": ["Mo–H 2.95 Å, order 0.04", "Mo–N 3.93 Å, order 0.00"], "charge_on_the_first_reactants_atoms_e": 0.01, "spin_on_them": 1.98}]}], "rates": {"whole_spin": "singlet", "°C": [100, 200, 300, 400], "log10_rate_constant_cm3_per_molecule_and_s": {"ωB97M-V": [-24.7, -22.8, -21.6, -20.6], "PW6B95-D3(BJ)": [-22.3, -21.0, -20.0, -19.3], "PBE0-D3(BJ)": [-22.7, -21.2, -20.2, -19.5], "r²SCAN-D4": [-21.5, -20.3, -19.5, -18.8], "range": [3.2, 2.5, 2.1, 1.8]}, "ωB97M-V_log10_chance_per_collision": [-15.1, -13.3, -12.1, -11.2], "ωB97M-V_limited_at_300_°C_by": "a saddle", "ωB97M-V_tunnelling_factor_at_the_highest_saddle": [3.7, 2.1, 1.6, 1.4]}, "doubts": ["Some of these results are doubtful; see the notes after them."], "notes_on_the_results": {"doubts": ["The rate is the singlet path's, which the reactants in their lowest spins can reach only by a change of spin. That crossing wasn't calculated, and can make it far slower.", "The triplet path, which the reactants enter with no crossing, gives a log10 rate constant of -27.6 at 300 °C in ωB97M-V, which is what would remain if they never crossed on the way in."]}, "run_times": ["search over shapes, conformers and spins, with the learned potential OrbMol-v2, 2 runs (13 to 21 atoms): 44 to 271 s each on 4 vCPUs (AMD EPYC).", "ωB97X-D3(BJ) relaxations and vibrations, and single points in four functionals, in PySCF, 2 runs (13 to 21 atoms): 249 to 5,452 s each on 8 vCPUs (AMD EPYC).", "search over shapes, conformers and spins, with the learned potential OrbMol-v2 (34 atoms): 649 s on 16 vCPUs (AMD EPYC).", "ωB97X-D3(BJ) relaxations and vibrations, and single points in four functionals, in PySCF (34 atoms): 7,459 s on 32 vCPUs (AMD EPYC).", "search for a reaction's path, with the learned potential OrbMol-v2, 4 runs (34 atoms): 1,409 to 2,018 s each on 16 vCPUs (AMD EPYC, Intel Xeon).", "ωB97X-D3(BJ) saddle search and vibrations, and single points in four functionals, in PySCF, 2 runs (34 atoms): 4,403 to 6,370 s each on 32 vCPUs (AMD EPYC).", "ωB97X-D3(BJ) relaxation of a complex, its vibrations, and single points in four functionals, in PySCF (34 atoms): 6,635 s on 32 vCPUs (AMD EPYC)."]}